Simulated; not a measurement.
{"formula": "RaCuScS3", "space_group": "Cmcm", "property": "effective masses", "method": {"name": "r²SCAN without spin–orbit coupling or phonons, as the bare bands' conductivity masses, averaged over each edge's carriers at 300 K", "program": "The DFT code and BoltzTraP2 26.3.1", "known_error": "In our tests against HSE06 with spin–orbit coupling, r²SCAN's mean masses were 8% off for the electrons of 12 semiconductors and 13% off for the holes of nine, which were mostly too light."}, "notes": ["A carrier's mass is the harmonic mean over directions.", "The distance to the next band is the least at one k-point, among the states within 0.1 eV of the edge.", "Coordinates of k are in the reciprocal axes of the conventional cell.", "The remaining notes are on the crystal's structure and ground state.", "Nearly all the compounds of Ra from which the hull is built are copies of like elements' compounds, so a missing competing phase is likelier than usual.", "r²SCAN puts Cu's and Ag's filled d levels too high, so such a compound's gap is typically 0.6 to 1.1 eV too narrow, and can close."], "structure": {"cell": {"a": 3.924, "b": 13.778, "c": 9.857}, "sites": [["Ra", "4c", 0, 0.2572, 0.25], ["Cu", "4c", 0, 0.5341, 0.25], ["Sc", "4a", 0, 0, 0], ["S", "4c", 0, 0.9417, 0.25], ["S", "8f", 0, 0.3764, 0.5529]], "relaxed_in": "r²SCAN", "starting_structure": "a guess, made by putting other elements into another crystal's structure, with its cell estimated from like compounds, by learned potentials and a fit to DFT's volumes"}, "values": {"electron_mass_mₑ": 0.7, "electron_masses_by_direction_mₑ": {"along a": 0.4, "along b": 1.1, "along c": 1.2}, "electron_density_of_states_mass_mₑ": 0.76, "effective_density_of_conduction_states_at_300_K_per_cm3": 1.7e+19, "conduction_bottom_at": "zone-boundary point k = (0, 1, 0)", "distance_to_the_next_conduction_band_eV": 0.32, "hole_mass_mₑ": 0.87, "hole_masses_by_direction_mₑ": {"along a": 0.44, "along c": 1.2, "along b": 3.1}, "hole_density_of_states_mass_mₑ": 1.0, "effective_density_of_valence_states_at_300_K_per_cm3": 2.7e+19, "valence_top_at": "Γ", "distance_to_the_next_valence_band_eV": 0.11}, "ground_state": {"method": "r²SCAN", "program": "dft", "energy_above_hull_meV_per_atom": 0, "magnetic_order": "none"}, "run_times": {"this_property": ["r²SCAN single point with band energies (12 atoms, 48 k-points, bands at 64 k-points): 36 s on 4 vCPUs (Intel Xeon).", "r²SCAN single point with band energies, 4 runs (12 atoms, 48 k-points): from 11 s (bands at 230 k-points) to 40 s (bands at 320 k-points) on 16 vCPUs, summing to 97 s.", "BoltzTraP2, band interpolation and Boltzmann transport (12 atoms, 6 bands, 394 irreducible k-points): 4 s on 4 vCPUs (AMD EPYC).", "Together these used 29 vCPU-minutes."]}}